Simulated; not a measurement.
{"material": "P6₃/mmc MoS₂(0001) on Pa-3 PtP₂(110)", "family": "junctions of semiconductors and insulators", "design": {"substrate": "PtP2", "film": "MoS2", "fit": 1}, "method": "One abrupt interface between two stoichiometric slabs in vacuum, at 0 K, with the film strained to the substrate. Indices are on the axes of each space group's standard setting. Each crystal was relaxed beforehand in r²SCAN+rVV10 in VASP. The learned potential PET-MAD ranked its faces and endings, and with D3 chose the arrangement, and but for magnetic metals and some other magnets set the film's thinning and inner displacements and each slab's far face, which DFT holds as they are. r²SCAN+rVV10 in our DFT code (PAW, 480 eV, dipole correction) relaxed up to 6 Å on each side of the interface, and the same atoms of each slab alone, for up to three pairs of endings. The values are those of the pair with the highest work of separation less the cost of its two cuts, which is the potential's less what the bare slabs gain in DFT. Band edges are those of the unstrained bulk crystals in HSE06, plus any spin–orbit shift from r²SCAN in VASP, lined up by the atoms' potentials in each slab's middle, and followed to the interface along any field there.", "check_against_measurements": {"summary": "The valence offsets were compared with published measurements on 103 pairs, whatever face was measured, and the conduction offsets on 40, many of them derived from measured gaps. They were 0.91 and 0.93 eV off (root mean square). Half of the valence offsets were within 0.38 eV, but 19 missed by over 1 eV, and the worst by 3.9 eV. Sorted afterwards, those with a face that is said to be made neutral by a partly filled plane, or with a warning of a field, did no better than predicting no change, and those with a gap of over 6 eV were about 1.2 eV off. The work and the dipole are unchecked. About a fifth of the library was added after this comparison: most of its magnets, ordered alloys and semimetals, every crystal of over 24 atoms, and those with Pr, Nd or a noble gas.", "properties": {"valence offset": {"bar": "missed, with a mean error in a change of 0.92 eV, against a bar of 0.35 and 1.76 for predicting no change", "least_change_taken_as_resolved": "0.95 eV"}, "conduction offset": {"bar": "missed, with a mean error in a change of 0.70 eV, against a bar of 0.35 and 1.42 for predicting no change", "least_change_taken_as_resolved": "0.95 eV"}}}, "warnings": ["Nothing tests how far the two crystals would react in time, or whether this interface could be grown. Other faces, endings or oxygen contents can give very different values."], "caution": "Some of these results are doubtful; see the notes after them.", "substrate": {"formula": "PtP2", "space_group": "Pa-3", "lattice_lengths_A": [5.713, 5.713, 5.713], "face": "(110)", "cells_in_the_ending": 1, "outer_planes_before_relaxing": "P, Pt₂P₂ at 0.9 Å, P₂ at 1.9 Å, Pt₂P₂ at 2.9 Å (the cut goes through a plane of P₂, and leaves it partly filled, with P)", "on_the_relaxed_bare_face": "each element's outermost atom lies at a depth of 0.0 Å for P and 1.0 Å for Pt", "hse06_gap_eV": 1.76, "r2scan_rvv10_gap_without_spin_orbit_coupling_eV": 1.41, "spin_orbit_coupling_included": true, "bare_ionisation_energy_eV": 5.85, "bare_electron_affinity_eV": 4.09}, "film": {"formula": "MoS2", "space_group": "P6_3/mmc", "lattice_lengths_A": [3.175, 3.175, 12.402], "face": "(0001)", "cells_in_the_ending": 1, "outer_planes_before_relaxing": "S, Mo at 1.6 Å", "on_the_relaxed_bare_face": "each element's outermost atom lies at a depth of 0.0 Å for S and 1.5 Å for Mo", "note": "The lattice lengths are the unstrained crystal's, and the bare levels the strained film's.", "hse06_gap_eV": 1.45, "r2scan_rvv10_gap_without_spin_orbit_coupling_eV": 1.01, "spin_orbit_coupling_included": true, "bare_ionisation_energy_eV": 5.87, "bare_electron_affinity_eV": 4.42}, "fit": "10 cells of MoS₂(0001) on 2 of PtP₂(110), with [1-100] along [001], in 92.3 Å² and 252 atoms; the film is strained by +3.9% and +1.8% in the plane and −1.0% along its normal", "values": {"valence_offset_eV": -0.12, "conduction_offset_eV": -0.43, "work_of_separation_J_per_m2": 0.33, "shortest_distance_across_A": 2.25, "interface_dipole_eV": -0.1, "alignment": "between types I and II, as the two valence edges are nearly level"}, "standard_errors": {}, "definitions": {"valence_offset_eV": "The film's valence edge less the substrate's.", "conduction_offset_eV": "The film's conduction edge less the substrate's.", "work_of_separation_J_per_m2": "The energy to part the interface into two relaxed slabs, with the film still strained.", "shortest_distance_across_A": "The shortest distance between an atom of the substrate and one of the film.", "interface_dipole_eV": "How far joining raises the film's levels against the substrate's, from where a common vacuum level puts them."}, "search": ["the learned potential PET-MAD, with D3's dispersion, relaxed 32 placings, and has a work of separation of 0.54 J/m² for this one", "PtP₂ ends, before relaxing and in one cell of its face, in P, Pt₂P₂ at 0.9 Å, P₂ at 1.9 Å, Pt₂P₂ at 2.9 Å (the cut goes through a plane of P₂, and leaves it partly filled, with P)", "MoS₂ ends, before relaxing and in one cell of its face, in S, Mo at 1.6 Å"], "other_endings": [], "bonding": "shortest distance across 2.25 Å (S–P, the film's atom first); contacts within 1.17 times their covalent radii and 0.7 Å of both atoms' shortest: S–P 1.1 per nm² at 2.25 Å, S–Pt 2.2 per nm² at 2.75–2.81 Å", "structure": {"cell_A": [[5.713, 0.0, 0.0], [0.0, 16.158, 0.0], [0.0, 0.0, 60.48]], "symbols": "P Pt Pt P P P P Pt Pt P P P P Pt Pt P P P P Pt Pt P P P P Pt Pt P P P P Pt Pt P P P P Pt Pt P P P P Pt Pt P P P P Pt Pt P P P P Pt Pt P P P P Pt Pt P P P P Pt Pt P P P P Pt Pt P P P P Pt Pt P P P P Pt Pt P P P P Pt Pt P P P P Pt Pt P P P P Pt Pt P P P P Pt Pt P P P P Pt Pt P P P P Pt Pt P P P P Pt Pt P P P S Mo S S Mo S S Mo S S Mo S S Mo S S Mo S S Mo S S Mo S S Mo S S Mo S S Mo S S Mo S S Mo S S Mo S S Mo S S Mo S S Mo S S Mo S S Mo S S Mo S S Mo S S Mo S S Mo S S Mo S S Mo S S Mo S S Mo S S Mo S S Mo S S Mo S S Mo S S Mo S S Mo S S Mo S S Mo S S Mo S S Mo S S Mo S S Mo S S Mo S", "substrate_atoms": 132, "positions_from_the_learned_potential_A": [[3.56, 0.91, 7.69], [0.05, 3.97, 8.69], [5.61, 0.21, 8.66], [2.21, 4.77, 8.4], [3.59, 3.02, 8.63], [2.2, 0.08, 9.29], [5.08, 6.11, 9.46], [2.84, 2.01, 10.67], [2.87, 6.04, 10.42], [5.06, 1.16, 10.64], [0.66, 2.87, 10.57], [0.62, 6.07, 11.31], [3.48, 4.07, 11.66], [5.71, 16.13, 12.56], [5.71, 4.06, 12.53], [2.22, 0.84, 12.59], [3.48, 7.16, 12.52], [2.23, 4.04, 13.43], [5.08, 2.02, 13.68], [2.86, 6.06, 14.57], [2.86, 2.02, 14.57], [5.08, 5.17, 14.57], [0.63, 6.95, 14.57], [0.63, 2.02, 15.45], [3.48, 0.0, 15.7], [0.0, 4.04, 16.59], [0.0, 0.0, 16.59], [2.23, 4.93, 16.59], [3.48, 3.15, 16.59], [2.23, 0.0, 17.47], [5.08, 6.06, 17.72], [2.86, 2.02, 18.61], [2.86, 6.06, 18.61], [5.08, 1.13, 18.61], [0.63, 2.91, 18.61], [0.63, 6.06, 19.49], [3.48, 4.04, 19.74], [0.0, 0.0, 20.62], [0.0, 4.04, 20.62], [2.23, 0.89, 20.62], [3.48, 7.19, 20.62], [2.23, 4.04, 21.51], [5.08, 2.02, 21.76], [2.86, 6.06, 22.64], [2.86, 2.02, 22.64], [5.08, 5.17, 22.64], [0.63, 6.95, 22.64], [0.63, 2.02, 23.53], [3.48, 0.0, 23.78], [5.7, 4.06, 24.68], [0.0, 16.15, 24.68], [2.23, 4.95, 24.7], [3.49, 3.19, 24.64], [2.23, 16.13, 25.55], [5.09, 6.06, 25.9], [2.84, 2.02, 26.6], [2.83, 6.09, 26.79], [5.04, 1.15, 26.68], [0.6, 2.9, 26.64], [0.62, 6.07, 27.74], [3.55, 3.98, 27.93], [5.67, 16.16, 28.57], [0.07, 3.91, 28.67], [2.13, 0.87, 28.54], [3.48, 7.39, 28.77], [2.1, 3.03, 29.31], [3.56, 8.99, 7.69], [0.05, 12.05, 8.69], [5.61, 8.29, 8.66], [2.21, 12.85, 8.4], [3.59, 11.1, 8.63], [2.2, 8.16, 9.29], [5.08, 14.19, 9.46], [2.84, 10.09, 10.67], [2.87, 14.12, 10.42], [5.06, 9.24, 10.64], [0.66, 10.95, 10.57], [0.62, 14.15, 11.31], [3.48, 12.15, 11.66], [5.71, 8.06, 12.56], [5.71, 12.14, 12.53], [2.22, 8.92, 12.59], [3.48, 15.24, 12.52], [2.23, 12.12, 13.43], [5.08, 10.1, 13.68], [2.86, 14.14, 14.57], [2.86, 10.1, 14.57], [5.08, 13.25, 14.57], [0.63, 15.03, 14.57], [0.63, 10.1, 15.45], [3.48, 8.08, 15.7], [0.0, 12.12, 16.59], [0.0, 8.08, 16.59], [2.23, 13.01, 16.59], [3.48, 11.23, 16.59], [2.23, 8.08, 17.47], [5.08, 14.14, 17.72], [2.86, 10.1, 18.61], [2.86, 14.14, 18.61], [5.08, 9.21, 18.61], [0.63, 10.99, 18.61], [0.63, 14.14, 19.49], [3.48, 12.12, 19.74], [0.0, 8.08, 20.62], [0.0, 12.12, 20.62], [2.23, 8.97, 20.62], [3.48, 15.27, 20.62], [2.23, 12.12, 21.51], [5.08, 10.1, 21.76], [2.86, 14.14, 22.64], [2.86, 10.1, 22.64], [5.08, 13.25, 22.64], [0.63, 15.03, 22.64], [0.63, 10.1, 23.53], [3.48, 8.08, 23.78], [0.0, 12.14, 24.64], [0.0, 8.06, 24.68], [2.24, 13.03, 24.67], [3.5, 11.27, 24.6], [2.22, 8.04, 25.54], [5.11, 14.12, 25.88], [2.86, 10.09, 26.51], [2.86, 14.13, 26.74], [5.06, 9.23, 26.64], [0.65, 10.95, 26.56], [0.65, 14.05, 27.72], [3.58, 12.06, 27.81], [5.64, 8.21, 28.62], [0.1, 11.86, 28.6], [2.11, 9.09, 28.5], [3.52, 15.31, 28.78], [2.23, 11.21, 29.33], [4.36, 16.08, 52.79], [5.32, 14.46, 51.26], [4.36, 16.08, 49.73], [5.32, 14.46, 46.69], [4.37, 16.08, 45.15], [5.32, 14.46, 43.62], [4.36, 16.08, 40.55], [5.32, 14.46, 39.02], [4.36, 16.08, 37.48], [5.29, 14.45, 34.54], [4.35, 16.07, 33.01], [5.32, 14.48, 31.47], [4.36, 3.15, 52.79], [5.32, 1.53, 51.26], [4.36, 3.15, 49.73], [5.32, 1.53, 46.69], [4.37, 3.15, 45.15], [5.32, 1.53, 43.62], [4.36, 3.15, 40.55], [5.32, 1.53, 39.02], [4.36, 3.15, 37.48], [5.31, 1.55, 34.52], [4.43, 3.14, 32.92], [5.31, 1.46, 31.41], [1.5, 1.53, 52.79], [2.46, 16.08, 51.26], [1.5, 1.54, 49.73], [2.47, 16.08, 46.69], [1.51, 1.53, 45.15], [2.46, 16.08, 43.62], [1.51, 1.53, 40.55], [2.46, 16.08, 39.02], [1.51, 1.53, 37.48], [2.44, 16.09, 34.55], [1.46, 1.49, 32.99], [2.45, 16.05, 31.51], [4.36, 6.38, 52.79], [5.32, 4.77, 51.26], [4.36, 6.38, 49.73], [5.32, 4.76, 46.69], [4.37, 6.38, 45.15], [5.32, 4.77, 43.62], [4.36, 6.38, 40.55], [5.32, 4.77, 39.02], [4.36, 6.38, 37.48], [5.3, 4.78, 34.45], [4.36, 6.35, 32.86], [5.33, 4.71, 31.3], [1.5, 4.77, 52.79], [2.46, 3.15, 51.26], [1.5, 4.77, 49.73], [2.47, 3.15, 46.69], [1.51, 4.77, 45.15], [2.46, 3.15, 43.62], [1.51, 4.76, 40.55], [2.46, 3.15, 39.02], [1.51, 4.76, 37.48], [2.47, 3.17, 34.45], [1.45, 4.8, 32.92], [2.46, 3.13, 31.53], [4.36, 9.61, 52.79], [5.32, 8.0, 51.26], [4.36, 9.61, 49.73], [5.32, 8.0, 46.69], [4.37, 9.61, 45.15], [5.32, 8.0, 43.62], [4.36, 9.61, 40.55], [5.32, 8.0, 39.02], [4.36, 9.61, 37.48], [5.3, 7.97, 34.43], [4.37, 9.62, 32.92], [5.36, 8.02, 31.36], [1.5, 8.0, 52.79], [2.46, 6.38, 51.26], [1.5, 8.0, 49.73], [2.47, 6.38, 46.69], [1.51, 8.0, 45.15], [2.46, 6.38, 43.62], [1.51, 8.0, 40.55], [2.46, 6.38, 39.02], [1.51, 8.0, 37.48], [2.48, 6.36, 34.45], [1.5, 7.96, 32.94], [2.44, 6.37, 31.38], [4.36, 12.84, 52.79], [5.32, 11.23, 51.26], [4.36, 12.85, 49.73], [5.32, 11.23, 46.69], [4.37, 12.84, 45.15], [5.32, 11.23, 43.62], [4.36, 12.84, 40.55], [5.32, 11.23, 39.02], [4.36, 12.84, 37.48], [5.29, 11.21, 34.5], [4.35, 12.85, 32.98], [5.31, 11.29, 31.39], [1.5, 11.23, 52.79], [2.46, 9.61, 51.26], [1.5, 11.23, 49.73], [2.47, 9.61, 46.69], [1.51, 11.23, 45.15], [2.46, 9.61, 43.62], [1.51, 11.23, 40.55], [2.46, 9.61, 39.02], [1.51, 11.23, 37.48], [2.47, 9.59, 34.49], [1.47, 11.24, 33.0], [2.44, 9.62, 31.51], [1.5, 14.46, 52.79], [2.46, 12.84, 51.26], [1.5, 14.46, 49.73], [2.47, 12.84, 46.69], [1.51, 14.46, 45.15], [2.46, 12.85, 43.62], [1.51, 14.46, 40.55], [2.46, 12.84, 39.02], [1.51, 14.46, 37.48], [2.45, 12.84, 34.54], [1.48, 14.46, 33.02], [2.44, 12.86, 31.48]], "relaxed_positions_A": [[3.56, 0.91, 7.69], [0.05, 3.97, 8.69], [5.61, 0.21, 8.66], [2.21, 4.77, 8.4], [3.59, 3.02, 8.63], [2.2, 0.08, 9.29], [5.08, 6.11, 9.46], [2.84, 2.01, 10.67], [2.87, 6.04, 10.42], [5.06, 1.16, 10.64], [0.66, 2.87, 10.57], [0.62, 6.07, 11.31], [3.48, 4.07, 11.66], [5.71, 16.13, 12.56], [5.71, 4.06, 12.53], [2.22, 0.84, 12.59], [3.48, 7.16, 12.52], [2.23, 4.04, 13.43], [5.08, 2.02, 13.68], [2.86, 6.06, 14.57], [2.86, 2.02, 14.57], [5.08, 5.17, 14.57], [0.63, 6.95, 14.57], [0.63, 2.02, 15.45], [3.48, 0.0, 15.7], [0.0, 4.04, 16.59], [0.0, 0.0, 16.59], [2.23, 4.93, 16.59], [3.48, 3.15, 16.59], [2.23, 0.0, 17.47], [5.08, 6.06, 17.72], [2.86, 2.02, 18.61], [2.86, 6.06, 18.61], [5.08, 1.13, 18.61], [0.63, 2.91, 18.61], [0.63, 6.06, 19.49], [3.48, 4.04, 19.74], [0.0, 0.0, 20.62], [0.0, 4.04, 20.62], [2.23, 0.89, 20.62], [3.48, 7.19, 20.62], [2.23, 4.04, 21.51], [5.08, 2.02, 21.76], [2.86, 6.06, 22.64], [2.86, 2.02, 22.64], [5.08, 5.17, 22.64], [0.63, 6.95, 22.64], [0.63, 2.02, 23.53], [3.48, 0.0, 23.78], [5.7, 4.07, 24.68], [0.0, 16.15, 24.69], [2.22, 4.96, 24.7], [3.48, 3.19, 24.65], [2.22, 16.13, 25.56], [5.1, 6.07, 25.9], [2.83, 2.03, 26.62], [2.84, 6.1, 26.78], [5.04, 1.16, 26.71], [0.59, 2.93, 26.66], [0.65, 6.09, 27.74], [3.55, 3.99, 27.94], [5.71, 16.12, 28.54], [0.06, 3.95, 28.69], [2.16, 0.86, 28.57], [3.52, 7.36, 28.77], [2.09, 3.01, 29.28], [3.56, 8.99, 7.69], [0.05, 12.05, 8.69], [5.61, 8.29, 8.66], [2.21, 12.85, 8.4], [3.59, 11.1, 8.63], [2.2, 8.16, 9.29], [5.08, 14.19, 9.46], [2.84, 10.09, 10.67], [2.87, 14.12, 10.42], [5.06, 9.24, 10.64], [0.66, 10.95, 10.57], [0.62, 14.15, 11.31], [3.48, 12.15, 11.66], [5.71, 8.06, 12.56], [5.71, 12.14, 12.53], [2.22, 8.92, 12.59], [3.48, 15.24, 12.52], [2.23, 12.12, 13.43], [5.08, 10.1, 13.68], [2.86, 14.14, 14.57], [2.86, 10.1, 14.57], [5.08, 13.25, 14.57], [0.63, 15.03, 14.57], [0.63, 10.1, 15.45], [3.48, 8.08, 15.7], [0.0, 12.12, 16.59], [0.0, 8.08, 16.59], [2.23, 13.01, 16.59], [3.48, 11.23, 16.59], [2.23, 8.08, 17.47], [5.08, 14.14, 17.72], [2.86, 10.1, 18.61], [2.86, 14.14, 18.61], [5.08, 9.21, 18.61], [0.63, 10.99, 18.61], [0.63, 14.14, 19.49], [3.48, 12.12, 19.74], [0.0, 8.08, 20.62], [0.0, 12.12, 20.62], [2.23, 8.97, 20.62], [3.48, 15.27, 20.62], [2.23, 12.12, 21.51], [5.08, 10.1, 21.76], [2.86, 14.14, 22.64], [2.86, 10.1, 22.64], [5.08, 13.25, 22.64], [0.63, 15.03, 22.64], [0.63, 10.1, 23.53], [3.48, 8.08, 23.78], [0.0, 12.14, 24.65], [-0.0, 8.06, 24.67], [2.24, 13.03, 24.68], [3.5, 11.27, 24.61], [2.22, 8.04, 25.54], [5.12, 14.12, 25.89], [2.86, 10.09, 26.53], [2.86, 14.14, 26.75], [5.06, 9.22, 26.65], [0.64, 10.94, 26.57], [0.68, 14.02, 27.74], [3.56, 12.05, 27.82], [5.67, 8.21, 28.6], [0.11, 11.84, 28.59], [2.15, 9.08, 28.54], [3.56, 15.3, 28.79], [2.27, 11.19, 29.38], [4.32, 16.07, 52.93], [5.28, 14.46, 51.4], [4.32, 16.07, 49.87], [5.28, 14.46, 46.83], [4.33, 16.07, 45.29], [5.28, 14.46, 43.76], [4.32, 16.07, 40.69], [5.28, 14.46, 39.15], [4.32, 16.07, 37.62], [5.28, 14.46, 34.61], [4.33, 16.07, 33.06], [5.31, 14.46, 31.56], [4.32, 3.15, 52.93], [5.28, 1.53, 51.4], [4.32, 3.15, 49.87], [5.28, 1.53, 46.83], [4.33, 3.15, 45.29], [5.28, 1.53, 43.76], [4.32, 3.14, 40.69], [5.28, 1.53, 39.15], [4.32, 3.15, 37.62], [5.29, 1.56, 34.55], [4.39, 3.12, 32.95], [5.3, 1.45, 31.46], [1.46, 1.53, 52.93], [2.42, 16.07, 51.4], [1.46, 1.53, 49.87], [2.43, 16.07, 46.83], [1.47, 1.53, 45.29], [2.43, 16.07, 43.76], [1.47, 1.53, 40.69], [2.42, 16.07, 39.15], [1.47, 1.53, 37.62], [2.43, 16.1, 34.61], [1.46, 1.5, 33.03], [2.43, 16.03, 31.56], [4.32, 6.38, 52.93], [5.28, 4.76, 51.4], [4.32, 6.38, 49.87], [5.28, 4.76, 46.83], [4.33, 6.38, 45.29], [5.28, 4.76, 43.76], [4.32, 6.38, 40.69], [5.28, 4.76, 39.15], [4.32, 6.38, 37.62], [5.3, 4.78, 34.43], [4.35, 6.36, 32.86], [5.32, 4.7, 31.3], [1.46, 4.76, 52.93], [2.42, 3.15, 51.4], [1.46, 4.76, 49.87], [2.43, 3.15, 46.83], [1.47, 4.76, 45.29], [2.43, 3.15, 43.76], [1.47, 4.76, 40.69], [2.42, 3.15, 39.15], [1.47, 4.76, 37.62], [2.46, 3.18, 34.46], [1.47, 4.79, 32.93], [2.43, 3.11, 31.5], [4.32, 9.61, 52.93], [5.28, 7.99, 51.4], [4.32, 9.61, 49.87], [5.28, 7.99, 46.83], [4.33, 9.61, 45.29], [5.28, 7.99, 43.76], [4.32, 9.61, 40.69], [5.28, 7.99, 39.15], [4.32, 9.61, 37.62], [5.28, 7.95, 34.45], [4.35, 9.62, 32.98], [5.35, 8.04, 31.39], [1.46, 7.99, 52.93], [2.42, 6.38, 51.4], [1.46, 7.99, 49.87], [2.43, 6.38, 46.83], [1.47, 7.99, 45.29], [2.43, 6.38, 43.76], [1.47, 7.99, 40.69], [2.42, 6.38, 39.15], [1.47, 7.99, 37.62], [2.48, 6.36, 34.46], [1.49, 7.98, 32.99], [2.41, 6.41, 31.39], [4.32, 12.84, 52.93], [5.28, 11.23, 51.4], [4.32, 12.84, 49.87], [5.28, 11.22, 46.83], [4.33, 12.84, 45.29], [5.28, 11.23, 43.76], [4.32, 12.84, 40.69], [5.28, 11.22, 39.15], [4.32, 12.84, 37.62], [5.27, 11.2, 34.56], [4.33, 12.85, 33.06], [5.3, 11.29, 31.47], [1.46, 11.23, 52.93], [2.42, 9.61, 51.4], [1.46, 11.23, 49.87], [2.43, 9.61, 46.83], [1.47, 11.23, 45.29], [2.43, 9.61, 43.76], [1.47, 11.22, 40.69], [2.42, 9.61, 39.15], [1.47, 11.22, 37.62], [2.45, 9.58, 34.54], [1.47, 11.24, 33.07], [2.42, 9.65, 31.54], [1.46, 14.46, 52.93], [2.42, 12.84, 51.4], [1.46, 14.46, 49.87], [2.43, 12.84, 46.83], [1.47, 14.46, 45.29], [2.43, 12.84, 43.76], [1.47, 14.46, 40.69], [2.42, 12.84, 39.15], [1.47, 14.46, 37.62], [2.44, 12.83, 34.62], [1.48, 14.46, 33.11], [2.42, 12.86, 31.56]], "largest_force_eV_per_A": 0.05}, "notes_on_the_results": {"warnings": ["Alone, the slab of PtP₂ has states deep in its gap, as a face that isn't fully reconstructed does. Its bare levels, the dipole and the work may therefore be far from a real surface's, and so may the line-up where the crystals hardly bond.", "The joined cell has next to no gap in r²SCAN, so the offsets depend on how the states there are filled."]}, "run_times": ["structure search with the learned potential PET-MAD and D3 (252 atoms): 679 s on 16 vCPUs (AMD EPYC).", "r²SCAN+rVV10 potentials and edges of a bulk crystal in our DFT code, 2 runs (6 to 12 atoms): 4 to 5 s each on 16 vCPUs (AMD EPYC, Intel Xeon).", "HSE06 band edges of a bulk crystal in our DFT code, 2 runs (6 to 12 atoms): 6 to 7 s each on 16 vCPUs (AMD EPYC).", "r²SCAN+rVV10 relaxation of a slab in our DFT code, 3 runs (120 to 252 atoms): 103 to 1,062 s each on 16 vCPUs (AMD EPYC).", "r²SCAN+rVV10 single point of a slab in our DFT code, 3 runs (120 to 252 atoms): 67 to 520 s each on 16 vCPUs (AMD EPYC, Intel Xeon)."]}